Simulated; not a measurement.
{"series": "On α-PdCl₂(110), one Pd atom takes one CO after another", "what_changes": "their number", "about": "These values are gathered from the members' own records, and the series may have further members that aren't given here. A pair of members is compared in the methods that have both. The methods disagree on it if two put it in opposite orders, each by more than any stated margin, and it's otherwise too close to tell if one is within that margin. Signs are counted likewise. A percentage is null where the mean size is within the margin. Agreement between methods doesn't show that they're right.", "quantities": [{"quantity": "the energy to take up the last ligand, in eV", "methods_and_checks": ["A model of a step in thermal atomic layer etching. Materials and reagents are varied systematically, so this pair needn't be a known or workable etch. Each value is the energy of its equation's right side less the left, so a large positive one is a very unfavourable step. What isn't in square brackets is a gas. Each gas is the one written molecule, though some would condense or form dimers, as those of Al and Ga do strongly. Plane-wave PAW DFT, with no zero-point terms. Learned potentials proposed the structures, r²SCAN+rVV10 converged them, and any other method is a single point on those. RPBE has no dispersion term, so can put a state that dispersion binds, as it does a large adsorbed molecule, far too high. This sort of step hasn't been checked against measurements on surfaces. With two or more ligands on the atom, one search alone can miss a far lower form. "], "members": [{"member": "1", "note": "[surface] + CO → [Pd with 1 CO].", "r²SCAN+rVV10": -0.23, "HSE06-D3(BJ)": -0.03, "rev-vdW-DF2": -0.29, "RPBE": -0.24}, {"member": "2", "note": "[Pd with 1 CO] + CO → [Pd with 2 CO]. By a learned potential, the surface with 2 CO on its Pd atom is metastable by about 0.5 eV.", "r²SCAN+rVV10": -0.67, "HSE06-D3(BJ)": -0.44, "rev-vdW-DF2": -0.59, "RPBE": -0.1}], "agreement": {"margin": 0.03, "all methods but RPBE": {"on_each_member's_sign": {"agree": 1, "disagree": 0, "too_close_to_tell": 1}, "on_each_pair's_order": {"agree": 1, "disagree": 0}}, "all methods": {"on_each_member's_sign": {"agree": 1, "disagree": 0, "too_close_to_tell": 1}, "on_each_pair's_order": {"agree": 0, "disagree": 1}}, "HSE06-D3(BJ) against r²SCAN+rVV10": {"on_each_member's_sign": {"agree": 1, "disagree": 0, "too_close_to_tell": 1}, "on_each_pair's_order": {"agree": 1, "disagree": 0}, "mean_difference": 0.215, "mean_absolute_difference_as_percent_of_the_mean_size": 47.8, "mean_absolute_difference_in_changes_between_members_as_percent_of_their_mean_size": 6.8}, "rev-vdW-DF2 against r²SCAN+rVV10": {"on_each_member's_sign": {"agree": 2, "disagree": 0}, "on_each_pair's_order": {"agree": 1, "disagree": 0}, "mean_difference": 0.01, "mean_absolute_difference_as_percent_of_the_mean_size": 15.6, "mean_absolute_difference_in_changes_between_members_as_percent_of_their_mean_size": 31.8}, "RPBE against r²SCAN+rVV10": {"on_each_member's_sign": {"agree": 2, "disagree": 0}, "on_each_pair's_order": {"agree": 0, "disagree": 1}, "mean_difference": 0.28, "mean_absolute_difference_as_percent_of_the_mean_size": 64.4, "mean_absolute_difference_in_changes_between_members_as_percent_of_their_mean_size": 131.8}}}, {"quantity": "the energy for the atom to leave with its ligands, in eV", "methods_and_checks": ["A model of a step in thermal atomic layer etching. Materials and reagents are varied systematically, so this pair needn't be a known or workable etch. Each value is the energy of its equation's right side less the left, so a large positive one is a very unfavourable step. What isn't in square brackets is a gas. Each gas is the one written molecule, though some would condense or form dimers, as those of Al and Ga do strongly. Plane-wave PAW DFT, with no zero-point terms. Learned potentials proposed the structures, r²SCAN+rVV10 converged them, and any other method is a single point on those. RPBE has no dispersion term, so can put a state that dispersion binds, as it does a large adsorbed molecule, far too high. This sort of step hasn't been checked against measurements on surfaces. With two or more ligands on the atom, one search alone can miss a far lower form. "], "members": [{"member": "1", "note": "[Pd with 1 CO] → [vacancy] + PdCl₂(CO). In r²SCAN+rVV10 the vacancy can heal by 1.3 eV.", "r²SCAN+rVV10": 3.63, "HSE06-D3(BJ)": 3.91, "rev-vdW-DF2": 3.1, "RPBE": 1.05}, {"member": "2", "note": "[Pd with 2 CO] → [vacancy] + PdCl₂(CO)₂. By a learned potential, the surface with 2 CO on its Pd atom is metastable by about 0.5 eV. In r²SCAN+rVV10 the vacancy can heal by 1.3 eV.", "r²SCAN+rVV10": 2.83, "HSE06-D3(BJ)": 3.04, "rev-vdW-DF2": 2.3, "RPBE": 0.08}], "agreement": {"margin": 0.03, "all methods but RPBE": {"on_each_member's_sign": {"agree": 2, "disagree": 0}, "on_each_pair's_order": {"agree": 1, "disagree": 0}}, "all methods": {"on_each_member's_sign": {"agree": 2, "disagree": 0}, "on_each_pair's_order": {"agree": 1, "disagree": 0}}, "HSE06-D3(BJ) against r²SCAN+rVV10": {"on_each_member's_sign": {"agree": 2, "disagree": 0}, "on_each_pair's_order": {"agree": 1, "disagree": 0}, "mean_difference": 0.245, "mean_absolute_difference_as_percent_of_the_mean_size": 7.6, "mean_absolute_difference_in_changes_between_members_as_percent_of_their_mean_size": 8.8}, "rev-vdW-DF2 against r²SCAN+rVV10": {"on_each_member's_sign": {"agree": 2, "disagree": 0}, "on_each_pair's_order": {"agree": 1, "disagree": 0}, "mean_difference": -0.53, "mean_absolute_difference_as_percent_of_the_mean_size": 16.4, "mean_absolute_difference_in_changes_between_members_as_percent_of_their_mean_size": 0.0}, "RPBE against r²SCAN+rVV10": {"on_each_member's_sign": {"agree": 2, "disagree": 0}, "on_each_pair's_order": {"agree": 1, "disagree": 0}, "mean_difference": -2.67, "mean_absolute_difference_as_percent_of_the_mean_size": 82.5, "mean_absolute_difference_in_changes_between_members_as_percent_of_their_mean_size": 21.2}}}, {"quantity": "the energy of the whole removal from this site, in eV", "methods_and_checks": ["A model of a step in thermal atomic layer etching. Materials and reagents are varied systematically, so this pair needn't be a known or workable etch. Each value is the energy of its equation's right side less the left, so a large positive one is a very unfavourable step. What isn't in square brackets is a gas. Each gas is the one written molecule, though some would condense or form dimers, as those of Al and Ga do strongly. Plane-wave PAW DFT, with no zero-point terms. Learned potentials proposed the structures, r²SCAN+rVV10 converged them, and any other method is a single point on those. RPBE has no dispersion term, so can put a state that dispersion binds, as it does a large adsorbed molecule, far too high. This sort of step hasn't been checked against measurements on surfaces. With two or more ligands on the atom, one search alone can miss a far lower form. "], "members": [{"member": "1", "note": "[surface] + CO → [vacancy] + PdCl₂(CO). In r²SCAN+rVV10 the vacancy can heal by 1.3 eV.", "r²SCAN+rVV10": 3.4, "HSE06-D3(BJ)": 3.89, "rev-vdW-DF2": 2.81, "RPBE": 0.81}, {"member": "2", "note": "[surface] + 2 CO → [vacancy] + PdCl₂(CO)₂. In r²SCAN+rVV10 the vacancy can heal by 1.3 eV.", "r²SCAN+rVV10": 1.93, "HSE06-D3(BJ)": 2.57, "rev-vdW-DF2": 1.42, "RPBE": -0.27}], "agreement": {"margin": 0.03, "all methods but RPBE": {"on_each_member's_sign": {"agree": 2, "disagree": 0}, "on_each_pair's_order": {"agree": 1, "disagree": 0}}, "all methods": {"on_each_member's_sign": {"agree": 1, "disagree": 1}, "on_each_pair's_order": {"agree": 1, "disagree": 0}}, "HSE06-D3(BJ) against r²SCAN+rVV10": {"on_each_member's_sign": {"agree": 2, "disagree": 0}, "on_each_pair's_order": {"agree": 1, "disagree": 0}, "mean_difference": 0.565, "mean_absolute_difference_as_percent_of_the_mean_size": 21.2, "mean_absolute_difference_in_changes_between_members_as_percent_of_their_mean_size": 10.2}, "rev-vdW-DF2 against r²SCAN+rVV10": {"on_each_member's_sign": {"agree": 2, "disagree": 0}, "on_each_pair's_order": {"agree": 1, "disagree": 0}, "mean_difference": -0.55, "mean_absolute_difference_as_percent_of_the_mean_size": 20.6, "mean_absolute_difference_in_changes_between_members_as_percent_of_their_mean_size": 5.4}, "RPBE against r²SCAN+rVV10": {"on_each_member's_sign": {"agree": 1, "disagree": 1}, "on_each_pair's_order": {"agree": 1, "disagree": 0}, "mean_difference": -2.4, "mean_absolute_difference_as_percent_of_the_mean_size": 89.9, "mean_absolute_difference_in_changes_between_members_as_percent_of_their_mean_size": 26.5}}}, {"quantity": "the energy of the whole removal from the bulk crystal, in eV", "methods_and_checks": ["A model of a step in thermal atomic layer etching. Materials and reagents are varied systematically, so this pair needn't be a known or workable etch. Each value is the energy of its equation's right side less the left, so a large positive one is a very unfavourable step. What isn't in square brackets is a gas. Each gas is the one written molecule, though some would condense or form dimers, as those of Al and Ga do strongly. Plane-wave PAW DFT, with no zero-point terms. Learned potentials proposed the structures, r²SCAN+rVV10 converged them, and any other method is a single point on those. RPBE has no dispersion term, so can put a state that dispersion binds, as it does a large adsorbed molecule, far too high. This sort of step hasn't been checked against measurements on surfaces. With two or more ligands on the atom, one search alone can miss a far lower form. "], "members": [{"member": "1", "note": "[Pd's share of the crystal] + CO → PdCl₂(CO).", "r²SCAN+rVV10": 1.11, "HSE06-D3(BJ)": 1.35, "rev-vdW-DF2": 0.88, "RPBE": -0.09}, {"member": "2", "note": "[Pd's share of the crystal] + 2 CO → PdCl₂(CO)₂.", "r²SCAN+rVV10": -0.37, "HSE06-D3(BJ)": 0.03, "rev-vdW-DF2": -0.51, "RPBE": -1.16}], "agreement": {"margin": 0.03, "all methods but RPBE": {"on_each_member's_sign": {"agree": 1, "disagree": 0, "too_close_to_tell": 1}, "on_each_pair's_order": {"agree": 1, "disagree": 0}}, "all methods": {"on_each_member's_sign": {"agree": 0, "disagree": 1, "too_close_to_tell": 1}, "on_each_pair's_order": {"agree": 1, "disagree": 0}}, "HSE06-D3(BJ) against r²SCAN+rVV10": {"on_each_member's_sign": {"agree": 1, "disagree": 0, "too_close_to_tell": 1}, "on_each_pair's_order": {"agree": 1, "disagree": 0}, "mean_difference": 0.32, "mean_absolute_difference_as_percent_of_the_mean_size": 43.2, "mean_absolute_difference_in_changes_between_members_as_percent_of_their_mean_size": 10.8}, "rev-vdW-DF2 against r²SCAN+rVV10": {"on_each_member's_sign": {"agree": 2, "disagree": 0}, "on_each_pair's_order": {"agree": 1, "disagree": 0}, "mean_difference": -0.185, "mean_absolute_difference_as_percent_of_the_mean_size": 25.0, "mean_absolute_difference_in_changes_between_members_as_percent_of_their_mean_size": 6.1}, "RPBE against r²SCAN+rVV10": {"on_each_member's_sign": {"agree": 1, "disagree": 1}, "on_each_pair's_order": {"agree": 1, "disagree": 0}, "mean_difference": -0.995, "mean_absolute_difference_as_percent_of_the_mean_size": 134.5, "mean_absolute_difference_in_changes_between_members_as_percent_of_their_mean_size": 27.7}}}]}